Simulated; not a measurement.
{"property": "how strain changes a point defect's energies", "host": "monoclinic HfO2", "formula": "HfO2", "defect": "Ba on a site of Hf paired with Ta on a site of Hf", "symbol": "Ba_Hf–Ta_Hf", "method": "Plane-wave PAW DFT, in a supercell of 144 sites with one k-point away from Γ, Gaussian smearing of 0.01 eV and no symmetry, at 0 K and without vibrations, dispersion or spin–orbit coupling. Each charge starts from its own lowest site, structure and spin, which a search of many sites, rebonded shapes and random moves had found in r²SCAN and HSE06, without strain and with an older build. HSE06 relaxed the atoms to 0.005 eV/Å without strain, and to 0.01 at each strain of the series. DD-r²SCAN and r²SCAN each moved the atoms again, without strain. Each method has its own lattice and elastic constants, and its cutoff's middle is 510 eV in HSE06, 570 eV in DD-r²SCAN and 570 eV in r²SCAN. DD-r²SCAN is a dielectric-dependent global hybrid on r²SCAN, whose 22.0% of exact exchange is the inverse of r²SCAN's optical permittivity. Each relaxed cell was searched for lower electronic states, with an open shell's net spin held. A strained one starts from the unstrained structure and magnetic order, so another form may come lower under strain. Dipoles come from the stress less the perfect supercell's, averaged over the defect's own symmetry. Charged formation energies have Kumagai and Oba's correction, with r²SCAN's static permittivity and its slope in the strain. Their dipoles take the band edge's own slope, in place of the program's estimated offset.", "known_error": "Against measurements, and as a share of their mean size, HSE06 missed the volumes of 12 dopants in Si, Ge, GaAs and diamond by 20% on average, the pressure shifts of 16 levels in Si, Ge, GaAs and InP by 19%, and the traceless dipoles of 6 defects in Si and diamond by 26%, with every clear sign right. Most of those levels' shifts are largely the band's own. No other host was checked, and so no oxide or nitride.", "definitions": "Strain and stress are positive in tension. The conventional cell's a lies along x and its b in the plane of x and y, and tensors are listed as xx, yy, zz, yz, xz and xy. The elastic dipole is minus the formation energy's slope in the strain, with the atoms' chemical potentials fixed. The relaxation volume is that energy's slope in the pressure, where 1 Å³ is 6.24 meV/GPa. It's the crystal's change of volume at a fixed number of sites. An atom's listed neighbours are only its nearest, and may leave out bonds that are over about a tenth longer. A charged defect's values depend on where its electrons go, and have the Fermi level tied to the valence band's top unless they name the conduction band. Where a strain splits either edge, dipoles and slopes take its mean, while the series takes the highest valence state and the lowest conduction one. Under biaxial strain the crystal is a film on the named plane with a free face, and under uniaxial stress a bar along the named direction with free sides, both by linear elasticity. The values hold only for the printed form and its copies under the host's symmetry. Any form on an unlike site or along an unlike bond wasn't strained, though it can lie close in energy and have slopes of the other sign.", "notes": ["At the charge -3: Another spin lay close in the search, so the spin is uncertain.", "At the charge -3: In the search this pair lay above its separated parts at every Fermi level, so it isn't bound, and would last only while they can't move.", "By the search it can also take the charge +1 and +2, at which it wasn't strained.", "All the methods share a supercell and k-point that needn't have the host's symmetry. Where an unpaired electron has nearly equal orbitals to choose from, that can pick one or turn the dipole.", "At a biaxial strain of -2% in HSE06, the charge -3 may have changed its form, as an atom moved 0.77 Å.", "At a biaxial strain of -1% in HSE06, the charge -3 may have changed its form, as an atom moved 0.46 Å and its energy is 18 meV higher than the stresses account for."], "host_crystal": {"space_group": "P2_1/c", "a_b_c_Å": {"HSE06": [5.127, 5.174, 5.302], "DD-r²SCAN": [5.102, 5.164, 5.274], "r²SCAN": [5.113, 5.182, 5.295]}, "β_in_HSE06_degrees": 99.6, "volume_per_atom_Å3": {"HSE06": 11.56, "DD-r²SCAN": 11.42, "r²SCAN": 11.53}, "bulk_modulus_GPa": {"HSE06": 209, "DD-r²SCAN": 202, "r²SCAN": 195}, "elastic_constants_in_HSE06_GPa": {"C11": 358, "C12": 180, "C13": 107, "C15": 45, "C22": 421, "C23": 174, "C25": -9, "C33": 305, "C35": 2, "C44": 97, "C46": -11, "C55": 101, "C66": 141}, "band_gap_eV": {"HSE06": 5.72, "DD-r²SCAN": 6.59, "r²SCAN": 4.59}, "gap_under_pressure_meV_per_GPa": {"HSE06": 0.4, "DD-r²SCAN": 7.8, "r²SCAN": 5.4}, "dipole_to_add_per_unit_charge_for_the_conduction_band_in_HSE06_eV": [0.9, 1.7, -2.1, 0.0, -2.7, 0.0]}, "states": [{"charge": -1, "net_spin_μB": 0, "structure_in_HSE06": {"point_group_within_0.1_Å": "1", "in_words": "One Ba has 7 O at 2.35 to 2.58 Å and 1 Ta at 3.38 Å, and lies 0.24 Å from a site of Hf, which in the perfect crystal has 7 neighbours at a mean 2.15 Å. One Ta has 7 O at 1.89 to 2.27 Å, and lies on a site of Hf, which in the perfect crystal has 7 neighbours at a mean 2.15 Å. The host's other largest moves are O by 0.49 Å, O by 0.41 Å, O by 0.35 Å and O by 0.35 Å.", "nearest_atoms_Å": ["Ba -1.19 0.15 -1.20", "Ta 1.18 -0.15 1.19", "O -0.36 0.94 1.10", "O 0.84 -0.85 -0.56", "O -0.01 -1.58 1.81", "O 1.85 1.32 2.51", "O 2.23 -1.13 2.75", "O 2.97 -1.15 0.31", "O 2.23 1.43 -0.05", "O -0.14 2.16 -1.83", "O -2.19 -1.38 -2.74", "O -2.60 -1.41 0.20", "O -2.56 1.49 -2.90", "O -2.98 1.53 0.05"]}, "Bader_charges_and_volumes_in_HSE06": "Ba +1.55 e and 19.2 Å³; Ta +3.07 e and 9.0 Å³; the perfect host's Hf +2.77 e and 9.8 Å³; the perfect host's O -1.39 e and 12.5 Å³", "elastic_dipole_eV": {"HSE06": [28.6, 22.6, 18.2, -1.2, 6.2, 4.3], "DD-r²SCAN": [29.4, 23.5, 17.6, -1.3, 6.9, 4.1], "r²SCAN": [28.7, 23.1, 17.0, -1.3, 6.6, 3.8]}, "relaxation_volume_Å3": {"HSE06": 16.8, "DD-r²SCAN": 16.8, "r²SCAN": 17.0}, "relaxation_volume_with_the_Fermi_level_at_the_conduction_band_Å3": {"HSE06": 16.7, "DD-r²SCAN": 15.6, "r²SCAN": 16.2}, "slopes_of_the_formation_energy": {"meV_per_%_of_biaxial_strain": {"(0 0 1)": {"HSE06": -324, "DD-r²SCAN": -341, "r²SCAN": -336}}, "meV_per_%_of_strain_under_uniaxial_stress": {"[1 0 0]": {"HSE06": -146, "DD-r²SCAN": -152, "r²SCAN": -148}}}}, {"charge": -2, "net_spin_μB": 1, "structure_in_HSE06": {"point_group_within_0.04_Å": "1", "in_words": "One Ba has 7 O at 2.35 to 2.58 Å and 1 Ta at 3.35 Å, and lies 0.22 Å from a site of Hf, which in the perfect crystal has 7 neighbours at a mean 2.15 Å. One Ta has 7 O at 1.94 to 2.34 Å, and lies on a site of Hf, which in the perfect crystal has 7 neighbours at a mean 2.15 Å. The host's other largest moves are O by 0.55 Å, O by 0.40 Å, O by 0.33 Å and O by 0.33 Å. The largest moments, in μB, are 0.68 on Ta.", "nearest_atoms_Å": ["Ba -1.22 0.13 -1.14", "Ta 1.22 -0.13 1.14", "O 0.93 -0.68 -0.69", "O -0.44 0.98 1.12", "O -0.03 -1.63 1.80", "O 1.81 1.36 2.56", "O 2.25 -1.14 2.74", "O 2.27 1.47 -0.05", "O 3.01 -1.28 0.17", "O -0.14 2.13 -1.82", "O -2.20 -1.38 -2.73", "O -2.64 -1.43 0.22", "O -2.56 1.47 -2.88", "O -3.04 1.52 0.05"]}, "Bader_charges_and_volumes_in_HSE06": "Ba +1.54 e and 19.2 Å³; Ta +2.65 e and 10.5 Å³", "elastic_dipole_eV": {"HSE06": [32.0, 24.3, 15.5, -0.8, 3.8, 3.6], "DD-r²SCAN": [33.5, 25.1, 16.6, -0.9, 4.4, 3.7], "r²SCAN": [32.4, 24.2, 16.0, -0.9, 4.4, 3.6]}, "relaxation_volume_Å3": {"HSE06": 17.3, "DD-r²SCAN": 18.3, "r²SCAN": 18.4}, "relaxation_volume_with_the_Fermi_level_at_the_conduction_band_Å3": {"HSE06": 17.2, "DD-r²SCAN": 15.8, "r²SCAN": 16.7}, "slopes_of_the_formation_energy": {"meV_per_%_of_biaxial_strain": {"(0 0 1)": {"HSE06": -407, "DD-r²SCAN": -414, "r²SCAN": -399}}, "meV_per_%_of_strain_under_uniaxial_stress": {"[1 0 0]": {"HSE06": -188, "DD-r²SCAN": -200, "r²SCAN": -192}}}}, {"charge": -3, "net_spin_μB": 2, "structure_in_HSE06": {"point_group_within_0.04_Å": "1", "in_words": "One Ba has 7 O at 2.33 to 2.59 Å, and lies 0.21 Å from a site of Hf, which in the perfect crystal has 7 neighbours at a mean 2.15 Å. One Ta has 7 O at 2.00 to 2.33 Å, and lies 0.16 Å from a site of Hf, which in the perfect crystal has 7 neighbours at a mean 2.15 Å. The host's other largest moves are O by 0.51 Å, O by 0.39 Å, O by 0.35 Å and O by 0.34 Å. The largest moments, in μB, are 1.22 on Ta.", "nearest_atoms_Å": ["Ba -1.26 0.13 -1.13", "Ta 1.25 -0.13 1.13", "O 0.85 -0.77 -0.73", "O -0.47 1.01 1.10", "O -0.09 -1.68 1.79", "O 1.76 1.42 2.60", "O 2.29 -1.19 2.76", "O 2.22 1.48 -0.08", "O 3.01 -1.28 0.13", "O -0.18 2.12 -1.85", "O -2.24 -1.38 -2.74", "O -2.70 -1.44 0.21", "O -3.10 1.52 0.03", "O -2.61 1.46 -2.90"]}, "Bader_charges_and_volumes_in_HSE06": "Ba +1.54 e and 19.2 Å³; Ta +2.28 e and 12.0 Å³", "elastic_dipole_eV": {"HSE06": [38.7, 28.1, 19.6, 0.7, 2.0, 4.3], "DD-r²SCAN": [40.4, 28.8, 20.7, 0.9, 2.4, 4.5], "r²SCAN": [39.2, 27.5, 20.6, 0.6, 2.3, 4.2]}, "relaxation_volume_Å3": {"HSE06": 21.5, "DD-r²SCAN": 22.8, "r²SCAN": 23.2}, "relaxation_volume_with_the_Fermi_level_at_the_conduction_band_Å3": {"HSE06": 21.3, "DD-r²SCAN": 19.1, "r²SCAN": 20.6}, "slopes_of_the_formation_energy": {"meV_per_%_of_biaxial_strain": {"(0 0 1)": {"HSE06": -481, "DD-r²SCAN": -488, "r²SCAN": -463}}, "meV_per_%_of_strain_under_uniaxial_stress": {"[1 0 0]": {"HSE06": -245, "DD-r²SCAN": -261, "r²SCAN": -254}}}}], "levels": [{"transition": "(-1/-2)", "above_the_valence_band_eV": {"HSE06": 4.99, "DD-r²SCAN": 5.41, "r²SCAN": 4.23}, "growth_of_its_distance_from_the_valence_band_meV_per_GPa": {"HSE06": 4, "DD-r²SCAN": 9, "r²SCAN": 9}, "growth_of_its_distance_from_the_conduction_band_meV_per_GPa": {"HSE06": -3, "DD-r²SCAN": -2, "r²SCAN": -3}}, {"transition": "(-2/-3)", "notes": ["In r²SCAN it lies outside the gap."], "above_the_valence_band_eV": {"HSE06": 5.63, "DD-r²SCAN": 6.12, "r²SCAN": 4.78}, "growth_of_its_distance_from_the_valence_band_meV_per_GPa": {"HSE06": 26, "DD-r²SCAN": 28, "r²SCAN": 30}, "growth_of_its_distance_from_the_conduction_band_meV_per_GPa": {"HSE06": -26, "DD-r²SCAN": -20, "r²SCAN": -25}}], "agreement_of_the_methods": "Each of the defect's volumes and slopes has 3 methods. Of the 15 that aren't close to zero, they agree on every sign, and their range is a median 6% of the largest size. They agree on the order of the charges' volumes.", "series_in_HSE06": {"hydrostatic_pressure": {"volume_change_%": [-1.5, 0.0, 1.5], "pressure_GPa": [3.05, 0.0, -3.16], "band_gap_eV": [5.732, 5.718, 5.723], "charge_-1": {"change_in_formation_energy_meV": [316, 0, -338], "mean_distance_from_Ba_to_its_7_nearest_O_Å": [2.462, 2.476, 2.493], "mean_distance_from_Ta_to_its_5_nearest_O_Å": [1.991, 1.996, 2.003]}, "charge_-2": {"change_in_formation_energy_meV": [340, 0, -339], "mean_distance_from_Ba_to_its_7_nearest_O_Å": [2.467, 2.476, 2.487], "mean_distance_from_Ta_to_its_5_nearest_O_Å": [2.051, 2.057, 2.065]}, "charge_-3": {"change_in_formation_energy_meV": [418, 0, -417], "mean_distance_from_Ba_to_its_7_nearest_O_Å": [2.471, 2.476, 2.489], "mean_distance_from_Ta_to_its_6_nearest_O_Å": [2.138, 2.143, 2.153]}, "(-1/-2)_above_the_valence_band_eV": [5.013, 4.989, 4.987], "(-2/-3)_above_the_valence_band_eV": [5.704, 5.627, 5.549]}, "biaxial_strain_on_(0 0 1)": {"strain_%": [-2.0, -1.0, 0.0, 1.0, 2.0], "stress_GPa": [-8.91, -4.41, 0.0, 4.24, 8.28], "volume_change_per_unit_strain": 1.08, "band_gap_eV": [5.882, 5.782, 5.718, 5.67, 5.63], "rise_of_the_valence_top_beyond_its_mean_slope_meV": [-37, -8, 0, -7, -28], "charge_-1": {"change_in_formation_energy_meV": [603, 314, 0, -331, -667], "mean_distance_from_Ba_to_its_7_nearest_O_Å": [2.468, 2.472, 2.476, 2.484, 2.496], "mean_distance_from_Ta_to_its_5_nearest_O_Å": [1.994, 1.995, 1.996, 1.998, 1.999]}, "charge_-2": {"change_in_formation_energy_meV": [861, 419, 0, -398, -780], "mean_distance_from_Ba_to_its_7_nearest_O_Å": [2.456, 2.465, 2.476, 2.487, 2.499], "mean_distance_from_Ta_to_its_5_nearest_O_Å": [2.047, 2.053, 2.057, 2.062, 2.066]}, "charge_-3": {"change_in_formation_energy_meV": [875, 472, 0, -470, -922], "mean_distance_from_Ba_to_its_7_nearest_O_Å": [2.478, 2.473, 2.476, 2.488, 2.5], "mean_distance_from_Ta_to_its_6_nearest_O_Å": [2.13, 2.13, 2.143, 2.152, 2.162]}, "(-1/-2)_above_the_valence_band_eV": [5.247, 5.094, 4.989, 4.921, 4.875], "(-2/-3)_above_the_valence_band_eV": [5.641, 5.68, 5.627, 5.555, 5.485]}, "uniaxial_stress_along_[1 0 0]": {"strain_%": [-1.0, 0.0, 1.0], "stress_GPa": [-2.48, 0.0, 2.59], "volume_change_per_unit_strain": 0.49, "band_gap_eV": [5.737, 5.718, 5.7], "charge_-1": {"change_in_formation_energy_meV": [140, 0, -153], "mean_distance_from_Ba_to_its_7_nearest_O_Å": [2.473, 2.476, 2.48], "mean_distance_from_Ta_to_its_5_nearest_O_Å": [1.996, 1.996, 1.997]}, "charge_-2": {"change_in_formation_energy_meV": [183, 0, -194], "mean_distance_from_Ba_to_its_7_nearest_O_Å": [2.473, 2.476, 2.479], "mean_distance_from_Ta_to_its_5_nearest_O_Å": [2.056, 2.057, 2.059]}, "charge_-3": {"change_in_formation_energy_meV": [240, 0, -252], "mean_distance_from_Ba_to_its_7_nearest_O_Å": [2.474, 2.476, 2.48], "mean_distance_from_Ta_to_its_6_nearest_O_Å": [2.142, 2.143, 2.144]}, "(-1/-2)_above_the_valence_band_eV": [5.032, 4.989, 4.947], "(-2/-3)_above_the_valence_band_eV": [5.684, 5.627, 5.569]}}, "run_times": ["HSE06 relaxation and search for lower states of the perfect supercell, in the DFT code (144 atoms): 42 s on one H200.", "HSE06 relaxation and search for lower states, in the DFT code, 3 runs (144 atoms): 44 to 51 s each on one H100.", "HSE06 relaxations and searches for lower states under strain of the perfect supercell, in the DFT code, 2 runs (144 atoms): 76 to 92 s each on one H200.", "HSE06 relaxations and searches for lower states under strain of the perfect supercell, in the DFT code (144 atoms): 138 s on one H100.", "HSE06 relaxations and searches for lower states under strain, in the DFT code, 3 runs (144 atoms): 301 to 369 s each on one H100.", "DD-r²SCAN relaxation and search for lower states of the perfect supercell, in the DFT code (144 atoms): 56 s on one H200.", "DD-r²SCAN relaxation and search for lower states, in the DFT code, 3 runs (144 atoms): 71 to 89 s each on one H100.", "r²SCAN relaxation and search for lower states of the perfect supercell, in the DFT code (144 atoms): 178 s on 16 vCPUs (AMD EPYC).", "r²SCAN relaxation and search for lower states, in the DFT code, 3 runs (144 atoms): 337 to 441 s each on 16 vCPUs (AMD EPYC 9755)."]}